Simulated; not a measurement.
{"material": "C2/m Sr₂Ru₃O₁₀(110) on Fdd2 Ba₃P₄(100)", "family": "metals on semiconductors and insulators", "design": {"substrate": "Ba3P4", "film": "Sr2Ru3O10", "fit": 1}, "method": "One abrupt interface between two stoichiometric slabs in vacuum, at 0 K, with the film strained to the substrate. Indices are on the axes of each space group's standard setting. Each crystal was relaxed beforehand in r²SCAN+rVV10 in VASP. The learned potential PET-MAD ranked its faces and endings, and with D3 chose the arrangement, and but for magnetic metals and some other magnets set the film's thinning and inner displacements and each slab's far face, which DFT holds as they are. r²SCAN+rVV10 in our DFT code (PAW, 480 eV, dipole correction) relaxed up to 6 Å on each side of the interface, and the same atoms of each slab alone, for up to three pairs of endings. The values are those of the pair with the highest work of separation less the cost of its two cuts, which is the potential's less what the bare slabs gain in DFT. That pair's bare substrate is then looked up in a table, made once beforehand, of the slabs that this library's calculations relaxed for the same cut of that face. The lowest in the same cell and on the same k-mesh is taken, unless one on another mesh, or in a smaller cell that tiles this one, is clearly lower. Any with more paired anions is passed over. The table's slab is run as it stands, in this cell and on this k-mesh, and here it's 0.33 J/m² lower than the search's own. So the work of separation, the substrate's bare levels and the dipole are that slab's. The bare film is the search's own, and may not be its lowest. The field that carries the joined cell's band edges to the interface is still fitted with the search's own slab. Band edges are those of the unstrained bulk crystals in HSE06, plus any spin–orbit shift, lined up by the atoms' potentials in each slab's middle, and followed to the interface along any field there. The spin–orbit shifts of Ba₃P₄ are from r²SCAN in VASP.", "check_against_measurements": {"summary": "The barriers were compared with published measurements on 249 pairs, whatever face was measured and with a pair's two barriers related by its measured gap, and were 0.45 eV off for electrons and 0.53 for holes (root mean square), with the largest misses on wide gaps. Their differences between two substrates under one metal beat predicting none, though for electrons only narrowly without the gaps of over 5 eV, but those between two metals on one substrate didn't: they were 0.44 eV off against 0.38, though 70% of those measured at 0.2 eV or more had the right sign. The works were compared with those of 62 pairs, mostly from liquid drops on ceramics or glass and then raised by 28% (the median by which the solid metals' calculated surface energies exceed their liquids' measured surface tensions), and were 0.76 J/m² too high on average, most of all on nitrides, SiC and diamond, and their differences were worse than predicting none (1.04 against 0.54 J/m²). The dipole is unchecked. Where two metals' barriers were calculated to differ by 0.65 eV or more, the measured difference was typically a third of that, so a ranking of metals is the calculation's, and may not hold in real contacts. The 25 electron barriers that were calculated at 0.6 eV or less, with 1.5 eV or more for holes, were 0.5 eV too low on average. About a fifth of the library was added after this comparison: most of its magnets, ordered alloys and semimetals, every crystal of over 24 atoms, and those with Pr, Nd or a noble gas. Eleven electron barriers with those metals, seven of them Cr's, were then 0.77 eV off, or 0.43 without Cr on BN, which was 2.2 eV too low. Three more were stopped unfinished.", "properties": {"electron barrier": {"bar": "missed, with an error in a change of substrate of 0.63 eV, against a bar of 0.40 and 1.31 for predicting no change", "least_change_taken_as_resolved": "0.65 eV"}, "hole barrier": {"bar": "missed, with an error in a change of substrate of 0.80 eV, against a bar of 0.40 and 1.71 for predicting no change", "least_change_taken_as_resolved": "0.8 eV"}}, "failed": {"a barrier's change between two metals on one substrate": "an error of 0.44 eV, against a bar of 0.40 and 0.38 for predicting no change", "work of separation": "an error in a change of 1.04 J/m², against a bar of 0.45 and 0.54 for predicting no change"}}, "known_limit": "Against measurements of liquid metals on crystals with a gap, this method's works of separation did worse than predicting no change. They are those of ideal, clean faces, and can be many times the measured ones, above all on diamond, SiC and nitrides. Our DFT code often warns that a k-mesh, which is shifted off Γ, lacks the crystal's symmetry. For 107 bulk crystals with that warning, the HSE06 gaps were within 0.1 eV of VASP's. Its effect on the slabs is untested.", "warnings": ["Nothing tests how far the two crystals would react in time, or whether this interface could be grown. Other faces, endings or oxygen contents can give very different values."], "caution": "Some of these results are doubtful; see the notes after them.", "substrate": {"formula": "Ba3P4", "space_group": "Fdd2", "lattice_lengths_A": [14.824, 18.217, 6.184], "face": "(100)", "cells_in_the_ending": 1, "outer_planes_before_relaxing": "P, P at 1.1 Å, Ba₃ at 2.3 Å (the cut goes through a plane of P₂, and leaves it partly filled, with P)", "on_the_relaxed_bare_face": "each element's outermost atom lies at a depth of 0.0 Å for P and 0.9 Å for Ba", "hse06_gap_eV": 1.07, "r2scan_rvv10_gap_without_spin_orbit_coupling_eV": 0.64, "spin_orbit_coupling_included": true, "bare_ionisation_energy_eV": 3.2, "bare_electron_affinity_eV": 2.13}, "film": {"formula": "Sr2Ru3O10", "space_group": "C2/m", "lattice_lengths_A": [11.014, 5.528, 6.541], "face": "(110)", "cells_in_the_ending": 1, "outer_planes_before_relaxing": "O, Sr at 0.3 Å, RuO₂ at 0.7 Å, O₂ at 1.1 Å", "on_the_relaxed_bare_face": "each element's outermost atom lies at a depth of 0.0 Å for O, 1.2 Å for Ru and 1.5 Å for Sr", "note": "The lattice lengths are the unstrained crystal's, and the bare levels the strained film's.", "bare_work_function_eV": 5.27}, "fit": "3 cells of Sr₂Ru₃O₁₀(110) on 2 of Ba₃P₄(100), with [1-1-2] along [011], in 112.7 Å² and 219 atoms; the film is strained by −1.6% and −3.1% in the plane and +2.3% along its normal", "values": {"electron_barrier_eV": 0.73, "hole_barrier_eV": 0.34, "work_of_separation_J_per_m2": 3.13, "shortest_distance_across_A": 1.52, "interface_dipole_eV": 2.42}, "standard_errors": {"electron_barrier_eV": 0.06, "hole_barrier_eV": 0.06, "interface_dipole_eV": 0.06}, "definitions": {"electron_barrier_eV": "The substrate's conduction edge less the Fermi level.", "hole_barrier_eV": "The Fermi level less the substrate's valence edge.", "work_of_separation_J_per_m2": "The energy to part the interface into two relaxed slabs, with the film still strained.", "shortest_distance_across_A": "The shortest distance between an atom of the substrate and one of the film.", "interface_dipole_eV": "How far joining raises the film's levels against the substrate's, from where a common vacuum level puts them.", "standard_errors": "Rough allowances for tied endings, a field in a slab, charge in r²SCAN's bands or a semimetal's gap on the k-mesh. They aren't statistical, and leave out the method's own error."}, "search": ["the learned potential PET-MAD, with D3's dispersion, relaxed 32 placings, and has a work of separation of 3.24 J/m² for this one, against its own bare slabs", "Ba₃P₄ ends, before relaxing and in one cell of its face, in P, P at 1.1 Å, Ba₃ at 2.3 Å (the cut goes through a plane of P₂, and leaves it partly filled, with P)", "Sr₂Ru₃O₁₀ ends, before relaxing and in one cell of its face, in O, Sr at 0.3 Å, RuO₂ at 0.7 Å, O₂ at 1.1 Å"], "other_endings": [], "bonding": "shortest distance across 1.52 Å (O–P, the film's atom first); contacts within 1.17 times their covalent radii and 0.7 Å of both atoms' shortest: O–P 5.3 per nm² at 1.52–1.57 Å, O–Ba 13.3 per nm² at 2.42–3.22 Å, Ru–Ba 0.9 per nm² at 3.29 Å", "structure": {"cell_A": [[-3.092, 9.109, 0.0], [-12.368, 0.0, 0.0], [0.0, 0.0, 51.2]], "symbols": "P P Ba Ba Ba P P P P Ba Ba Ba P P P P Ba Ba Ba P P P P Ba Ba Ba P P P P Ba Ba Ba P P P P Ba Ba Ba P P P P Ba Ba Ba P P P P Ba Ba Ba P P P P Ba Ba Ba P P P P Ba Ba Ba P P P P Ba Ba Ba P P P P Ba Ba Ba P P O Sr O O Ru O O Ru O O Ru O O Sr O O Sr O O Ru O O Ru O O Ru O O Sr O O Sr O O Ru O O Ru O O Ru O O Sr O O Sr O O Ru O O Ru O O Ru O O Sr O O Sr O O Ru O O Ru O O Ru O O Sr O O Sr O O Ru O O Ru O O Ru O O Sr O O Sr O O Ru O O Ru O O Ru O O Sr O O Sr O O Ru O O Ru O O Ru O O Sr O O Sr O O Ru O O Ru O O Ru O O Sr O", "substrate_atoms": 84, "positions_from_the_learned_potential_A": [[-1.28, 2.94, 6.77], [-13.47, 4.74, 7.9], [-13.46, 7.51, 8.99], [-4.16, 3.93, 8.09], [-1.19, 1.71, 9.45], [-1.73, 4.7, 10.17], [-4.36, 1.35, 10.31], [-3.38, 6.13, 10.68], [-3.06, 0.0, 11.51], [-12.31, 5.98, 12.52], [-6.18, 0.0, 12.61], [-3.04, 3.08, 12.69], [-12.41, 9.05, 13.77], [-12.24, 3.16, 14.05], [-13.78, 7.72, 14.88], [-10.86, 4.5, 15.17], [-10.77, 7.63, 16.24], [-13.91, 4.55, 16.32], [-4.58, 1.48, 16.4], [-10.86, 4.61, 17.47], [-1.42, 1.39, 17.75], [-12.24, 5.95, 18.59], [-0.04, 0.06, 18.87], [-3.04, 6.03, 19.95], [-3.09, 0.0, 20.03], [-12.31, 3.08, 20.1], [-9.31, 9.05, 21.18], [-2.96, 3.16, 21.46], [-10.69, 7.72, 22.3], [-1.58, 4.5, 22.58], [-13.85, 7.68, 23.8], [-4.64, 4.44, 23.68], [-1.53, 1.5, 23.93], [-1.59, 4.64, 24.9], [-4.73, 1.57, 25.09], [-3.03, 5.94, 25.79], [-3.43, 0.1, 26.06], [-11.13, 3.63, 28.17], [-9.51, 8.68, 26.81], [-2.97, 3.55, 28.18], [-12.28, 7.63, 27.14], [-13.12, 6.81, 28.95], [-7.47, 2.94, 6.77], [-7.29, 4.74, 7.9], [-7.27, 7.51, 8.99], [-10.35, 3.93, 8.09], [-7.38, 1.71, 9.45], [-7.91, 4.7, 10.17], [-10.55, 1.35, 10.31], [-9.56, 6.13, 10.68], [-9.25, 0.0, 11.51], [-6.13, 5.98, 12.52], [-12.36, 0.0, 12.61], [-9.22, 3.08, 12.69], [-6.22, 9.05, 13.77], [-6.05, 3.16, 14.05], [-7.6, 7.72, 14.88], [-4.68, 4.5, 15.17], [-4.58, 7.63, 16.24], [-7.73, 4.55, 16.32], [-10.77, 1.48, 16.4], [-4.68, 4.61, 17.47], [-7.6, 1.39, 17.75], [-6.05, 5.95, 18.59], [-6.22, 0.06, 18.87], [-9.22, 6.03, 19.95], [-9.27, 0.0, 20.03], [-6.13, 3.08, 20.1], [-3.13, 9.05, 21.18], [-9.15, 3.16, 21.46], [-4.51, 7.72, 22.3], [-7.77, 4.5, 22.58], [-7.65, 7.59, 23.56], [-10.84, 4.56, 23.84], [-7.9, 1.49, 23.85], [-7.62, 4.53, 24.82], [-10.98, 1.39, 25.25], [-8.97, 5.66, 26.05], [-9.58, 0.75, 26.8], [-5.9, 6.29, 27.03], [-3.28, 8.79, 27.98], [-7.45, 3.08, 28.01], [-3.54, 0.11, 28.26], [-7.73, 7.71, 29.42], [-7.39, 4.15, 44.43], [-7.77, 6.88, 42.57], [-10.9, 8.55, 43.07], [-12.45, 4.95, 42.97], [-11.73, 6.7, 43.04], [-5.09, 0.23, 42.4], [-10.04, 6.05, 42.55], [-6.78, 0.43, 41.87], [-7.01, 4.01, 41.24], [-6.15, 6.91, 40.73], [-10.41, 6.34, 40.52], [-9.5, 8.0, 40.74], [-11.07, 4.61, 40.44], [-8.97, 3.18, 39.91], [-8.76, 5.72, 39.74], [-10.72, 6.68, 38.71], [-7.32, 0.15, 38.38], [-8.41, 7.78, 38.01], [-9.94, 4.24, 37.87], [-9.12, 5.99, 37.85], [-5.96, 8.5, 37.58], [-7.38, 5.31, 37.36], [-7.53, 8.85, 36.7], [-9.74, 6.32, 36.04], [-6.01, 0.09, 35.82], [-7.99, 5.64, 35.55], [-7.16, 7.39, 35.52], [-8.72, 3.85, 35.38], [-11.86, 5.41, 35.01], [-6.4, 4.91, 34.6], [-8.62, 5.79, 33.61], [-8.79, 8.16, 33.67], [-6.54, 6.87, 32.64], [-7.97, 3.54, 32.36], [-6.98, 5.07, 32.76], [-11.13, 4.69, 32.69], [-10.52, 7.71, 31.48], [-8.04, 2.11, 31.03], [-7.35, 6.21, 29.33], [-7.46, 8.39, 30.75], [-11.17, 8.14, 29.6], [-7.63, 0.88, 29.58], [-11.84, 6.1, 29.6], [-9.49, 5.44, 31.1], [-9.25, 7.6, 29.11], [-12.54, 7.19, 44.43], [-9.83, 0.81, 42.57], [-12.96, 2.47, 43.07], [-5.23, 7.98, 42.97], [-1.43, 0.63, 43.04], [-10.24, 3.27, 42.4], [-15.19, 9.08, 42.55], [-11.93, 3.47, 41.87], [-12.17, 7.05, 41.24], [-8.22, 0.83, 40.73], [-0.1, 0.27, 40.52], [-11.56, 1.93, 40.74], [-3.85, 7.65, 40.44], [-14.13, 6.21, 39.91], [-13.91, 8.75, 39.74], [-0.42, 0.61, 38.71], [-12.48, 3.18, 38.38], [-10.47, 1.71, 38.01], [-2.73, 7.27, 37.87], [-14.28, 9.03, 37.85], [-8.02, 2.42, 37.58], [-12.54, 8.35, 37.36], [-9.59, 2.78, 36.7], [-11.8, 0.25, 36.04], [-11.16, 3.13, 35.82], [-13.15, 8.68, 35.55], [-9.22, 1.32, 35.52], [-13.88, 6.89, 35.38], [-4.64, 8.45, 35.01], [-11.46, 8.05, 34.46], [-13.47, 9.09, 33.72], [-10.34, 2.48, 33.57], [-9.45, 0.95, 31.64], [-12.91, 6.89, 32.32], [-11.78, 8.56, 32.66], [-3.99, 7.47, 32.85], [-12.4, 1.78, 32.16], [-12.65, 5.14, 31.68], [-13.35, 8.12, 29.76], [-9.22, 3.27, 29.82], [-0.89, 2.0, 30.48], [-12.58, 3.82, 30.38], [-1.14, 0.06, 30.4], [-14.65, 8.58, 31.75], [-0.75, 2.05, 28.56], [-2.24, 1.12, 44.43], [-2.62, 3.84, 42.57], [-5.74, 5.51, 43.07], [-7.3, 1.91, 42.97], [-6.58, 3.67, 43.04], [-3.03, 6.31, 42.4], [-4.88, 3.01, 42.55], [-4.71, 6.5, 41.87], [-1.86, 0.98, 41.24], [-13.37, 3.87, 40.73], [-5.25, 3.3, 40.52], [-4.34, 4.96, 40.74], [-5.92, 1.58, 40.44], [-3.82, 0.14, 39.91], [-3.61, 2.68, 39.74], [-5.57, 3.64, 38.71], [-5.26, 6.22, 38.38], [-3.25, 4.75, 38.01], [-4.79, 1.2, 37.87], [-3.97, 2.96, 37.85], [-13.18, 5.46, 37.58], [-2.23, 2.28, 37.36], [-2.37, 5.82, 36.7], [-4.59, 3.28, 36.04], [-3.95, 6.16, 35.82], [-2.84, 2.61, 35.55], [-2.01, 4.36, 35.52], [-3.57, 0.82, 35.38], [-6.7, 2.38, 35.01], [-1.32, 1.94, 34.54], [-3.56, 2.75, 33.63], [-3.56, 5.2, 33.7], [-13.77, 4.18, 32.8], [-2.69, 0.49, 32.59], [-1.88, 2.29, 32.74], [-7.17, 0.98, 32.65], [-5.2, 4.37, 32.09], [-5.38, 7.98, 31.65], [-2.65, 2.63, 30.78], [-14.33, 5.92, 28.97], [-5.78, 4.93, 30.41], [-4.97, 6.65, 30.36], [-6.47, 3.07, 30.28], [-4.81, 1.78, 31.56], [-5.29, 4.52, 28.54]], "relaxed_positions_A": [[-1.28, 2.94, 6.77], [-13.47, 4.74, 7.9], [-13.46, 7.51, 8.99], [-4.16, 3.93, 8.09], [-1.19, 1.71, 9.45], [-1.73, 4.7, 10.17], [-4.36, 1.35, 10.31], [-3.38, 6.13, 10.68], [-3.06, 0.0, 11.51], [-12.31, 5.98, 12.52], [-6.18, 0.0, 12.61], [-3.04, 3.08, 12.69], [-12.41, 9.05, 13.77], [-12.24, 3.16, 14.05], [-13.78, 7.72, 14.88], [-10.86, 4.5, 15.17], [-10.77, 7.63, 16.24], [-13.91, 4.55, 16.32], [-4.58, 1.48, 16.4], [-10.86, 4.61, 17.47], [-1.42, 1.39, 17.75], [-12.24, 5.95, 18.59], [-0.04, 0.06, 18.87], [-3.04, 6.03, 19.95], [-3.09, 0.0, 20.03], [-12.31, 3.08, 20.1], [-9.31, 9.05, 21.18], [-2.96, 3.16, 21.46], [-10.69, 7.72, 22.3], [-1.58, 4.5, 22.58], [-13.82, 7.68, 23.43], [-4.58, 4.47, 23.73], [-1.67, 1.49, 23.96], [-1.58, 4.58, 24.94], [-4.91, 1.4, 25.08], [-2.43, 6.28, 26.04], [-3.57, 0.31, 26.38], [-10.5, 3.58, 28.39], [-9.65, 8.39, 27.36], [-2.15, 4.28, 28.86], [-12.86, 7.58, 26.38], [-12.68, 7.1, 28.52], [-7.47, 2.94, 6.77], [-7.29, 4.74, 7.9], [-7.27, 7.51, 8.99], [-10.35, 3.93, 8.09], [-7.38, 1.71, 9.45], [-7.91, 4.7, 10.17], [-10.55, 1.35, 10.31], [-9.56, 6.13, 10.68], [-9.25, 0.0, 11.51], [-6.13, 5.98, 12.52], [-12.36, 0.0, 12.61], [-9.22, 3.08, 12.69], [-6.22, 9.05, 13.77], [-6.05, 3.16, 14.05], [-7.6, 7.72, 14.88], [-4.68, 4.5, 15.17], [-4.58, 7.63, 16.24], [-7.73, 4.55, 16.32], [-10.77, 1.48, 16.4], [-4.68, 4.61, 17.47], [-7.6, 1.39, 17.75], [-6.05, 5.95, 18.59], [-6.22, 0.06, 18.87], [-9.22, 6.03, 19.95], [-9.27, 0.0, 20.03], [-6.13, 3.08, 20.1], [-3.13, 9.05, 21.18], [-9.15, 3.16, 21.46], [-4.51, 7.72, 22.3], [-7.77, 4.5, 22.58], [-7.75, 7.58, 23.69], [-10.81, 4.59, 23.92], [-7.94, 1.45, 23.92], [-7.54, 4.47, 24.84], [-10.98, 1.51, 24.98], [-8.84, 5.6, 26.17], [-9.88, 0.69, 26.66], [-5.7, 6.24, 26.81], [-3.61, 9.01, 28.04], [-6.69, 2.94, 28.19], [-4.04, 1.1, 28.38], [-7.07, 8.36, 29.55], [-6.76, 4.21, 44.69], [-7.14, 6.94, 42.82], [-10.27, 8.61, 43.32], [-11.82, 5.01, 43.23], [-11.1, 6.77, 43.29], [-4.46, 0.3, 42.65], [-9.41, 6.11, 42.8], [-6.15, 0.49, 42.12], [-6.38, 4.08, 41.49], [-5.52, 6.97, 40.98], [-9.78, 6.4, 40.78], [-8.87, 8.06, 40.99], [-10.44, 4.67, 40.7], [-8.34, 3.24, 40.17], [-8.13, 5.78, 40.0], [-10.09, 6.74, 38.96], [-6.69, 0.21, 38.64], [-7.78, 7.84, 38.27], [-9.31, 4.3, 38.13], [-8.49, 6.06, 38.11], [-5.33, 8.56, 37.83], [-6.75, 5.38, 37.61], [-6.9, 8.91, 36.95], [-9.11, 6.38, 36.3], [-5.38, 0.15, 36.08], [-7.36, 5.7, 35.8], [-6.53, 7.45, 35.77], [-8.09, 3.91, 35.63], [-11.23, 5.48, 35.26], [-5.76, 4.97, 34.92], [-7.8, 5.91, 33.89], [-7.68, 8.36, 33.86], [-5.66, 7.04, 33.02], [-7.06, 3.7, 32.59], [-6.06, 5.2, 33.08], [-10.31, 4.88, 32.95], [-9.66, 7.71, 32.46], [-7.25, 2.31, 31.32], [-5.99, 7.57, 28.83], [-6.7, 8.67, 31.02], [-10.39, 8.21, 30.85], [-6.88, 0.84, 30.13], [-12.21, 5.66, 28.51], [-8.55, 5.53, 31.45], [-8.42, 7.56, 29.55], [-11.91, 7.25, 44.69], [-9.2, 0.87, 42.82], [-12.33, 2.54, 43.32], [-4.6, 8.04, 43.23], [-0.8, 0.69, 43.29], [-9.61, 3.33, 42.65], [-14.56, 9.14, 42.8], [-11.3, 3.53, 42.12], [-11.54, 7.11, 41.49], [-7.58, 0.89, 40.98], [0.53, 0.33, 40.78], [-10.93, 1.99, 40.99], [-3.22, 7.71, 40.7], [-13.5, 6.27, 40.17], [-13.28, 8.82, 40.0], [0.21, 0.67, 38.96], [-11.85, 3.24, 38.64], [-9.84, 1.77, 38.27], [-2.1, 7.33, 38.13], [-13.65, 9.09, 38.11], [-7.39, 2.48, 37.83], [-11.91, 8.41, 37.61], [-8.96, 2.84, 36.95], [-11.17, 0.31, 36.3], [-10.53, 3.19, 36.08], [-12.52, 8.74, 35.8], [-8.59, 1.38, 35.77], [-13.25, 6.95, 35.63], [-4.01, 8.51, 35.26], [-10.89, 8.1, 34.86], [-12.79, 9.02, 33.83], [-10.04, 2.47, 33.87], [-8.74, 1.33, 32.06], [-13.05, 6.38, 31.87], [-11.0, 9.01, 33.14], [-3.12, 7.79, 32.96], [-11.73, 1.66, 32.32], [-11.86, 5.09, 31.96], [-11.64, 8.08, 29.09], [-8.4, 3.39, 30.05], [-0.29, 2.09, 30.7], [-11.83, 3.89, 30.6], [-0.65, 0.18, 30.55], [-13.77, 8.64, 31.53], [-0.35, 2.27, 28.77], [-1.61, 1.18, 44.69], [-1.99, 3.9, 42.82], [-5.11, 5.57, 43.32], [-6.67, 1.97, 43.23], [-5.95, 3.73, 43.29], [-2.4, 6.37, 42.65], [-4.25, 3.07, 42.8], [-4.08, 6.57, 42.12], [-1.23, 1.04, 41.49], [-12.74, 3.93, 40.98], [-4.62, 3.37, 40.78], [-3.71, 5.03, 40.99], [-5.29, 1.64, 40.7], [-3.19, 0.2, 40.17], [-2.98, 2.74, 40.0], [-4.94, 3.71, 38.96], [-4.63, 6.28, 38.64], [-2.62, 4.81, 38.27], [-4.16, 1.26, 38.13], [-3.34, 3.02, 38.11], [-12.55, 5.52, 37.83], [-1.6, 2.34, 37.61], [-1.74, 5.88, 36.95], [-3.96, 3.35, 36.3], [-3.32, 6.23, 36.08], [-2.21, 2.67, 35.8], [-1.38, 4.42, 35.77], [-2.94, 0.88, 35.63], [-6.07, 2.44, 35.26], [-0.64, 1.94, 34.84], [-2.78, 2.93, 33.91], [-2.52, 5.46, 33.75], [-12.7, 4.08, 33.31], [-2.09, 0.57, 32.91], [-1.11, 2.32, 33.03], [-6.34, 1.19, 32.92], [-4.4, 4.51, 32.34], [-4.63, 8.15, 31.87], [-1.9, 2.97, 31.23], [-14.05, 7.3, 29.17], [-4.92, 4.97, 30.48], [-4.41, 6.64, 30.79], [-5.67, 3.21, 30.44], [-4.06, 2.04, 31.9], [-4.86, 4.78, 28.54]], "largest_force_eV_per_A": 0.06}, "notes_on_the_results": {"warnings": ["The slab of Ba₃P₄ carries a field, by which its levels are put 0.41 eV higher at the interface than in its middle. The values are less sure for that.", "Alone, the slab of Ba₃P₄ has states deep in its gap, as a face that isn't fully reconstructed does. Its bare levels, the dipole and the work may therefore be far from a real surface's, and so may the line-up where the crystals hardly bond.", "The joined cell has rearranged, moving an atom of Ba in Ba₃P₄ by 3.2 Å and an atom of O in Sr₂Ru₃O₁₀ by 3.2 Å, and another search could end elsewhere.", "The crystals have begun to react or mix, and the values include that. These atoms have lost at least half of their shortest bonds to their own crystal, and are bonded to the other: 4 O of Sr₂Ru₃O₁₀ (from Ru to P).", "Alone, the slab of Ba₃P₄ has rearranged, moving an atom of P by 2.4 Å. Its bare levels are that slab's, and the work is measured against it.", "In the joined cell, through much of the slab of Sr₂Ru₃O₁₀, some distances between neighbours have changed by about 0.5 Å beyond any strain, so it may no longer have the structure that is named.", "The method joins the film to the table's slab again only where under 0.5 J/m² of work is left, so this joined cell is the search's own, and may not be the lowest. A lower one would have a higher work, and could have another line-up and dipole.", "The comparison with measurements had each search's own bare slabs and joined cell, so it doesn't test a work that is found this way."]}, "run_times": ["structure search with the learned potential PET-MAD and D3 (219 atoms): 1,326 s on 16 vCPUs (AMD EPYC).", "r²SCAN+rVV10 potentials and edges of a bulk crystal in our DFT code (14 atoms): 18 s on 16 vCPUs (Intel Xeon).", "HSE06 band edges of a bulk crystal in our DFT code (14 atoms): 19 s on 16 vCPUs (AMD EPYC).", "r²SCAN+rVV10 relaxation of a slab in our DFT code, 5 runs (84 to 219 atoms): 131 to 3,561 s each on 16 vCPUs (AMD EPYC).", "r²SCAN+rVV10 single point of a slab in our DFT code (219 atoms): 409 s on 60 vCPUs (Intel Xeon).", "r²SCAN+rVV10 single point of a slab in our DFT code, 2 runs (84 to 135 atoms): 87 to 444 s each on 16 vCPUs (AMD EPYC).", "r²SCAN+rVV10 single point of the table's slab in our DFT code (84 atoms): 178 s on 16 vCPUs (Intel Xeon).", "HSE06 band edges of Ba₃P₄, at listed points and over the zone, in our DFT code (14 atoms): 31 s on 16 vCPUs (AMD EPYC)."]}